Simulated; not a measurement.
{"formula": "KPtAtO6", "space_group": "P312", "property": "effective masses", "method": {"name": "r²SCAN without spin–orbit coupling or phonons, as the bare bands' conductivity masses, averaged over each edge's carriers at 300 K", "program": "The DFT code and BoltzTraP2 26.3.1"}, "notes": ["A carrier's mass is the harmonic mean over directions.", "The distance to the next band is the least at one k-point, among the states within 0.1 eV of the edge.", "A density-of-states mass gives the effective density of states at 300 K, and can lie under the conductivity mass where a band isn't parabolic.", "Spin–orbit coupling on its heavy atoms can change the masses markedly.", "The remaining notes are on the crystal's structure and ground state.", "Nearly all the compounds of At from which the hull is built are copies of like elements' compounds, so a missing competing phase is likelier than usual.", "Spin–orbit coupling, left out unless a result names it, is strong in At. In our r²SCAN tests it raised four astatides' formation energies by 0.2 eV per At atom, lowered KAtF₄'s by as much, and narrowed the astatides' gaps by up to 0.9 eV.", "In our tests on compounds of Rh, Ir, Pd, Pt or Au with oxygen or a halogen, the gap in r²SCAN was typically 30 to 50% narrower than HSE06's, which may itself be too wide."], "caution": "Some of these results are doubtful; see the notes after them.", "values": {"electron_mass_mₑ": 3.0, "electron_masses_by_direction_mₑ": {"in the ab plane": 4.0, "along c": 2.0}, "electron_density_of_states_mass_mₑ": 2.6, "effective_density_of_conduction_states_at_300_K_per_cm3": 1e+20, "conduction_bottom_at": "Γ", "distance_to_the_next_conduction_band_eV": 2.04, "hole_mass_mₑ": 4.5, "hole_masses_by_direction_mₑ": {"in the ab plane": 3.3, "along c": 16}, "hole_density_of_states_mass_mₑ": 11, "effective_density_of_valence_states_at_300_K_per_cm3": 8.6e+20, "valence_top_at": "M", "distance_to_the_next_valence_band_eV": 0.0}, "structure": {"cell": {"a": 5.338, "c": 5.998}, "sites": [["K", "1a", 0, 0, 0], ["Pt", "1d", "1/3", "2/3", 0.5], ["At", "1f", "2/3", "1/3", 0.5], ["O", "6l", 0.0095, 0.3712, 0.6828]], "relaxed_in": "r²SCAN", "starting_structure": "a guess, made by putting other elements into another crystal's structure, with its cell estimated from like compounds, by learned potentials and a fit to DFT's volumes"}, "ground_state": {"method": "r²SCAN", "program": "dft", "energy_above_hull_meV_per_atom": 77, "magnetic_order": "none"}, "notes_on_the_results": {"notes": ["The gap of these bands, 1.13 eV, is well under HSE06's with spin–orbit coupling, 1.99, so their edges may be other states than the real ones, or have other shapes."], "on_the_method": {"known_error": "We have no test on bands as narrow as its holes', whose masses depend strongly on the functional, and whose real carriers often hop as small polarons."}}, "run_times": {"this_property": ["r²SCAN single point with band energies, 2 runs (9 atoms, 81 k-points): 5 s (bands at 11 k-points) and 14 s (bands at 55 k-points) on 4 vCPUs.", "r²SCAN single point with band energies, 4 runs (9 atoms, 81 k-points): from 10 s (bands at 320 k-points) to 18 s (bands at 285 k-points) on 16 vCPUs, summing to 54 s.", "BoltzTraP2, band interpolation and Boltzmann transport (9 atoms, 4 bands, 562 irreducible k-points): 39 s on 4 vCPUs (AMD EPYC).", "Together these used 18 vCPU-minutes."]}}